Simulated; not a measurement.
{"series": "Pairs of Ca on a site of Ga with a defect on a site of Ga in wurtzite GaN, at the charge +1", "what_changes": "the partner", "about": "These values are gathered from the members' own records, and the series may have further members that aren't given here. A pair of members is compared in the methods that have both. The methods disagree on it if two put it in opposite orders, each by more than any stated margin, and it's otherwise too close to tell if one is within that margin. Signs are counted likewise. A percentage is null where the mean size is within the margin. Agreement between methods doesn't show that they're right.", "quantities": [{"quantity": "the relaxation volume with the Fermi level tied to the conduction band's edge, in Å³", "methods_and_checks": ["Plane-wave PAW DFT, from supercells' stresses, with each method on its own lattice. Against measurements, and as a share of their mean size, HSE06 missed the volumes of 12 dopants in Si, Ge, GaAs and diamond by 20% on average, the pressure shifts of 16 levels in Si, Ge, GaAs and InP by 19%, and the traceless dipoles of 6 defects in Si and diamond by 26%, with every clear sign right. Most of those levels' shifts are largely the band's own. No other host was checked, and so no oxide or nitride."], "members": [{"member": "Cd on a site of Ga", "HSE06": 26.4, "DD-r²SCAN": 26.2, "HSEsol": 25.0}, {"member": "Fe on a site of Ga", "HSE06": 17.5, "DD-r²SCAN": 17.6, "HSEsol": 16.6}, {"member": "Ge on a site of Ga", "HSE06": 16.3, "DD-r²SCAN": 16.2, "HSEsol": 15.6}, {"member": "Mn on a site of Ga", "HSE06": 15.3, "DD-r²SCAN": 15.4, "r²SCAN": 15.2}, {"member": "Si on a site of Ga", "HSE06": 11.9, "DD-r²SCAN": 11.9, "HSEsol": 11.5}, {"member": "Sn on a site of Ga", "HSE06": 23.7, "DD-r²SCAN": 23.5, "HSEsol": 22.8}], "agreement": {"margin": 0.7, "all methods": {"on_each_member's_sign": {"agree": 6, "disagree": 0}, "on_each_pair's_order": {"agree": 15, "disagree": 0}}, "DD-r²SCAN against HSE06": {"on_each_member's_sign": {"agree": 6, "disagree": 0}, "on_each_pair's_order": {"agree": 15, "disagree": 0}, "mean_difference": -0.05, "mean_absolute_difference_as_percent_of_the_mean_size": 0.6, "mean_absolute_difference_in_changes_between_members_as_percent_of_their_mean_size": 2.5}, "HSEsol against HSE06": {"on_each_member's_sign": {"agree": 5, "disagree": 0}, "on_each_pair's_order": {"agree": 10, "disagree": 0}, "mean_difference": -0.86, "mean_absolute_difference_as_percent_of_the_mean_size": 4.5, "mean_absolute_difference_in_changes_between_members_as_percent_of_their_mean_size": 6.0}}}]}